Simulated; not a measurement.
{"formula": "GaAsO3", "space_group": "Pcca", "property": "Bader charges", "method": {"name": "r²SCAN, with Bader's analysis of the density", "program": "our DFT code", "known_error": "In our tests on over 100 crystals, our DFT code's and VASP's mean charges of an element differed by 0.01 e in the median, and by about 0.3 e at most, in perchlorates, where our DFT code's match a calculation with all the electrons."}, "notes": ["Sites are numbered by element in the order of the structure's list, and are given only where an element's atoms differ by 0.05 e or more.", "A Bader charge is not an oxidation state: in a salt it's usually smaller, and in an alloy it also counts how the atoms share the space.", "Our own script averages the atoms' charges, and gives any maximum of the density on a bond between two like atoms of a non-metal or metalloid to those atoms.", "The remaining notes are on the crystal's structure and ground state.", "The gap in r²SCAN is typically 20 to 30% too narrow, by our tests."], "values": {"mean_charges_e": {"Ga": 1.98, "As": 1.84, "O": -1.27}, "charges_of_unlike_sites_e": {"O1": -1.31, "O2": -1.25}, "mean_basin_volumes_Å3": {"Ga": 8.5, "As": 13.9, "O": 13.6}}, "structure": {"cell": {"a": 5.232, "b": 4.862, "c": 9.943}, "sites": [["Ga", "4d", 0.25, 0, 0.1479], ["As", "4e", 0.25, 0.5, 0.4184], ["O", "4c", 0, 0.1463, 0.25], ["O", "8f", 0.0933, 0.2779, 0.5422]], "relaxed_in": "r²SCAN", "starting_structure": "a guess, made by putting other elements into another crystal's structure, and relaxing or resizing it with learned potentials"}, "ground_state": {"method": "r²SCAN", "program": "our DFT code", "energy_above_hull_meV_per_atom": 128, "magnetic_order": "none"}, "run_times": {"this_property": ["Our DFT code, r²SCAN single point with Bader charges (20 atoms, 168 k-points): 48 s on 4 vCPUs (Intel Xeon)."]}}